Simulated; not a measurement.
{"material": "Fm-3m MgO(100) on I4₁/amd HfSiO₄(110)", "family": "junctions of semiconductors and insulators", "design": {"substrate": "HfSiO4", "film": "MgO", "fit": 1}, "method": "One abrupt interface between two stoichiometric slabs in vacuum, at 0 K, with the film strained to the substrate. Indices are on the axes of each space group's standard setting. Each crystal was relaxed beforehand in r²SCAN+rVV10 in VASP. The learned potential PET-MAD ranked its faces and endings, and with D3 chose the arrangement, and but for magnetic metals and some other magnets set the film's thinning and inner displacements and each slab's far face, which DFT holds as they are. r²SCAN+rVV10 in our DFT code (PAW, 480 eV, dipole correction) relaxed up to 6 Å on each side of the interface, and the same atoms of each slab alone, for up to three pairs of endings. The values are those of the pair with the highest work of separation less the cost of its two cuts, which is the potential's less what the bare slabs gain in DFT. Band edges are those of the unstrained bulk crystals in HSE06, plus any spin–orbit shift from r²SCAN in VASP, lined up by the atoms' potentials in each slab's middle, and followed to the interface along any field there.", "check_against_measurements": {"summary": "The valence offsets were compared with published measurements on 103 pairs, whatever face was measured, and the conduction offsets on 40, many of them derived from measured gaps. They were 0.91 and 0.93 eV off (root mean square). Half of the valence offsets were within 0.38 eV, but 19 missed by over 1 eV, and the worst by 3.9 eV. Sorted afterwards, those with a face that is said to be made neutral by a partly filled plane, or with a warning of a field, did no better than predicting no change, and those with a gap of over 6 eV were about 1.2 eV off. The work and the dipole are unchecked. About a fifth of the library was added after this comparison: most of its magnets, ordered alloys and semimetals, every crystal of over 24 atoms, and those with Pr, Nd or a noble gas.", "properties": {"valence offset": {"bar": "missed, with a mean error in a change of 0.92 eV, against a bar of 0.35 and 1.76 for predicting no change", "least_change_taken_as_resolved": "0.95 eV"}, "conduction offset": {"bar": "missed, with a mean error in a change of 0.70 eV, against a bar of 0.35 and 1.42 for predicting no change", "least_change_taken_as_resolved": "0.95 eV"}}}, "known_limit": "Our DFT code often warns that a k-mesh, which is shifted off Γ, lacks the crystal's symmetry. For 107 bulk crystals with that warning, the HSE06 gaps were within 0.1 eV of VASP's. Its effect on the slabs is untested.", "warnings": ["Nothing tests how far the two crystals would react in time, or whether this interface could be grown. Other faces, endings or oxygen contents can give very different values."], "substrate": {"formula": "HfSiO4", "space_group": "I4_1/amd", "lattice_lengths_A": [6.557, 6.557, 5.963], "face": "(110)", "cells_in_the_ending": 1, "outer_planes_before_relaxing": "O₂, HfSi at 0.9 Å, O₂ at 1.7 Å, O₂ at 2.3 Å", "on_the_relaxed_bare_face": "each element's outermost atom lies at a depth of 0.0 Å for O, 0.8 Å for Si and 1.0 Å for Hf", "hse06_gap_eV": 7.29, "r2scan_rvv10_gap_without_spin_orbit_coupling_eV": 6.06, "spin_orbit_coupling_included": true, "bare_ionisation_energy_eV": 9.47, "bare_electron_affinity_eV": 2.18}, "film": {"formula": "MgO", "space_group": "Fm-3m", "lattice_lengths_A": [4.185, 4.185, 4.185], "face": "(100)", "cells_in_the_ending": 1, "outer_planes_before_relaxing": "MgO, MgO at 2.1 Å", "on_the_relaxed_bare_face": "each element's outermost atom lies at a depth of 0.0 Å for O and 0.0 Å for Mg", "note": "The lattice lengths are the unstrained crystal's, and the bare levels the strained film's.", "hse06_gap_eV": 6.69, "r2scan_rvv10_gap_without_spin_orbit_coupling_eV": 5.78, "spin_orbit_coupling_included": false, "bare_ionisation_energy_eV": 6.39, "bare_electron_affinity_eV": -0.3}, "fit": "6 cells of MgO(100) on 2 of HfSiO₄(110), with [011] along [001], in 55.3 Å² and 204 atoms; the film is strained by +4.5% and +0.8% in the plane and −1.2% along its normal", "values": {"valence_offset_eV": 1.79, "conduction_offset_eV": 1.19, "work_of_separation_J_per_m2": 0.89, "shortest_distance_across_A": 2.08, "interface_dipole_eV": -1.29, "alignment": "staggered (type II), with the lower conduction edge in HfSiO₄ and the higher valence edge in MgO"}, "standard_errors": {}, "definitions": {"valence_offset_eV": "The film's valence edge less the substrate's.", "conduction_offset_eV": "The film's conduction edge less the substrate's.", "work_of_separation_J_per_m2": "The energy to part the interface into two relaxed slabs, with the film still strained.", "shortest_distance_across_A": "The shortest distance between an atom of the substrate and one of the film.", "interface_dipole_eV": "How far joining raises the film's levels against the substrate's, from where a common vacuum level puts them."}, "search": ["the learned potential PET-MAD, with D3's dispersion, relaxed 32 placings, and has a work of separation of 1.10 J/m² for this one", "HfSiO₄ ends, before relaxing and in one cell of its face, in O₂, HfSi at 0.9 Å, O₂ at 1.7 Å, O₂ at 2.3 Å", "MgO ends, before relaxing and in one cell of its face, in MgO, MgO at 2.1 Å"], "other_endings": [], "bonding": "shortest distance across 2.08 Å (Mg–O, the film's atom first); contacts within 1.17 times their covalent radii and 0.7 Å of both atoms' shortest: Mg–O 7.2 per nm² at 2.08–2.09 Å, O–Hf 1.8 per nm² at 2.15 Å", "structure": {"cell_A": [[3.225, 5.015, 0.0], [-7.8, 5.015, 0.0], [0.0, 0.0, 50.4]], "symbols": "O O Hf Si O O O O Hf Si O O O O Hf Si O O O O Hf Si O O O O Hf Si O O O O Hf Si O O O O Hf Si O O O O Hf Si O O O O Hf Si O O O O Hf Si O O O O Hf Si O O O O Hf Si O O O O Hf Si O O O O Hf Si O O O O Hf Si O O O O Hf Si O O Mg O Mg O Mg O Mg O Mg O Mg O Mg O Mg O Mg O Mg O Mg O Mg O Mg O Mg O Mg O Mg O Mg O Mg O Mg O Mg O Mg O Mg O Mg O Mg O Mg O Mg O Mg O Mg O Mg O Mg O Mg O Mg O Mg O Mg O Mg O Mg O Mg O Mg O Mg O Mg O Mg O Mg O Mg O Mg O Mg O Mg O Mg O Mg O Mg O Mg O Mg O Mg O Mg O Mg O", "substrate_atoms": 96, "positions_from_the_learned_potential_A": [[-3.63, 6.09, 6.87], [-0.93, 3.93, 6.85], [-5.05, 5.01, 7.91], [-3.43, 7.52, 7.65], [-4.78, 7.23, 8.6], [0.19, 2.81, 8.62], [-6.48, 5.44, 9.29], [1.9, 4.59, 9.31], [1.61, 2.51, 10.12], [-2.29, 5.02, 10.15], [-0.13, 1.36, 11.01], [-4.44, 8.67, 11.0], [0.61, 3.65, 11.6], [-5.18, 6.38, 11.59], [-3.43, 7.52, 12.46], [-5.04, 5.02, 12.46], [-0.84, 4.57, 13.32], [-3.74, 5.46, 13.32], [-4.88, 7.96, 13.92], [0.31, 2.07, 13.92], [-2.29, 5.02, 14.78], [1.61, 2.51, 14.78], [1.47, 3.88, 15.64], [-6.05, 6.15, 15.64], [-3.29, 6.15, 16.24], [-1.28, 3.88, 16.24], [-5.04, 5.02, 17.1], [-3.43, 7.52, 17.1], [-4.74, 7.08, 17.95], [0.16, 2.95, 17.95], [-6.5, 5.46, 18.56], [1.92, 4.57, 18.56], [1.61, 2.51, 19.41], [-2.29, 5.02, 19.41], [-0.14, 1.36, 20.3], [-4.44, 8.67, 20.3], [0.59, 3.68, 20.88], [-5.16, 6.35, 20.88], [-3.42, 7.48, 21.74], [-5.0, 5.0, 21.75], [-0.87, 4.59, 22.61], [-3.71, 5.44, 22.61], [-4.87, 7.85, 23.2], [0.29, 2.19, 23.2], [3.22, 5.01, 23.89], [1.61, 2.51, 24.13], [1.86, 3.88, 24.99], [-6.44, 6.15, 24.99], [-1.34, 1.08, 6.87], [-3.21, 8.94, 6.85], [0.47, 5.01, 7.91], [-1.14, 2.51, 7.65], [-2.49, 2.21, 8.6], [-2.1, 7.83, 8.62], [-0.97, 5.44, 9.29], [-3.61, 4.59, 9.31], [-3.9, 2.51, 10.12], [-0.0, 0.0, 10.15], [-2.42, 6.38, 11.01], [-2.15, 3.65, 11.0], [-4.91, 3.65, 11.6], [0.33, 6.38, 11.59], [-1.14, 2.51, 12.46], [0.47, 5.02, 12.46], [-6.35, 4.57, 13.32], [1.77, 5.46, 13.32], [-2.6, 2.95, 13.92], [-1.98, 7.08, 13.92], [3.22, 5.02, 14.78], [-3.9, 2.51, 14.78], [-4.04, 3.88, 15.64], [-0.54, 6.15, 15.64], [-1.0, 1.14, 16.24], [-3.57, 8.89, 16.24], [0.47, 5.02, 17.1], [-1.14, 2.51, 17.1], [-2.45, 2.07, 17.95], [-2.13, 7.96, 17.95], [-0.98, 5.46, 18.56], [-3.59, 4.57, 18.56], [-0.68, 7.52, 19.41], [3.22, 5.02, 19.41], [-2.42, 6.37, 20.29], [-2.16, 3.66, 20.29], [-4.88, 3.61, 20.93], [0.31, 6.42, 20.93], [-1.16, 2.55, 21.74], [0.43, 5.03, 21.75], [-6.33, 4.56, 22.61], [1.75, 5.47, 22.61], [-2.52, 2.94, 23.34], [-2.06, 7.09, 23.35], [-2.29, 5.01, 24.14], [-0.67, 7.52, 24.15], [-4.09, 3.97, 24.83], [-0.47, 6.06, 24.82], [-1.78, 2.92, 43.53], [0.32, 3.34, 43.55], [0.32, 3.34, 41.47], [-1.79, 2.92, 41.45], [-5.38, 8.77, 39.4], [0.32, 3.34, 39.38], [0.32, 3.34, 37.33], [-6.99, 6.26, 37.33], [-1.79, 2.92, 35.26], [0.32, 3.34, 35.26], [0.32, 3.34, 33.19], [-0.17, 5.43, 33.19], [-1.78, 2.92, 31.12], [0.32, 3.34, 31.15], [0.31, 3.36, 29.04], [-1.8, 2.96, 29.09], [-1.77, 2.86, 27.04], [0.23, 3.35, 27.04], [-6.98, 6.26, 43.53], [-4.88, 6.68, 43.55], [-4.88, 6.68, 41.47], [-6.99, 6.26, 41.45], [-2.78, 7.1, 39.4], [-4.88, 6.68, 39.38], [-4.88, 6.68, 37.33], [-4.39, 4.59, 37.33], [-6.99, 6.26, 35.26], [-4.88, 6.68, 35.26], [-4.88, 6.68, 33.19], [-5.37, 8.77, 33.19], [-6.98, 6.27, 31.11], [-4.88, 6.68, 31.15], [-4.87, 6.66, 29.04], [-6.98, 6.26, 29.08], [-6.94, 6.27, 26.98], [-4.8, 6.68, 27.04], [-4.38, 4.59, 43.53], [-2.28, 5.01, 43.55], [-2.28, 5.01, 41.47], [-4.39, 4.59, 41.45], [-0.18, 5.43, 39.4], [-2.28, 5.01, 39.38], [-2.28, 5.01, 37.33], [-1.79, 2.92, 37.33], [-4.39, 4.59, 35.26], [-2.28, 5.01, 35.26], [-2.28, 5.01, 33.19], [-2.77, 7.1, 33.19], [-4.39, 4.59, 31.12], [-2.28, 5.01, 31.17], [-2.28, 5.01, 29.13], [-4.35, 4.6, 29.07], [-4.45, 4.56, 26.76], [-2.28, 5.02, 26.36], [-0.17, 5.43, 43.53], [1.93, 5.85, 43.55], [-1.29, 0.83, 41.47], [-0.17, 5.43, 41.45], [-6.99, 6.26, 39.4], [1.93, 5.84, 39.38], [1.93, 5.85, 37.33], [-5.37, 8.77, 37.33], [-0.17, 5.43, 35.26], [1.93, 5.85, 35.26], [1.93, 5.85, 33.19], [-1.79, 2.92, 33.19], [-0.17, 5.43, 31.12], [-1.3, 0.83, 31.14], [1.93, 5.83, 29.03], [-0.21, 5.42, 29.07], [-0.11, 5.46, 26.75], [-1.27, 0.86, 27.0], [-5.37, 8.77, 43.53], [-3.27, 9.19, 43.55], [-6.49, 4.17, 41.47], [-5.37, 8.77, 41.45], [-4.39, 4.59, 39.4], [-3.27, 9.19, 39.38], [-3.27, 9.19, 37.33], [-2.77, 7.1, 37.33], [-5.37, 8.77, 35.26], [-3.27, 9.19, 35.26], [-3.27, 9.19, 33.19], [-6.99, 6.26, 33.19], [-5.38, 8.77, 31.11], [-3.26, 9.18, 31.14], [-6.49, 4.19, 29.03], [2.42, 3.76, 29.08], [2.38, 3.75, 26.98], [-3.29, 9.16, 27.0], [-2.77, 7.1, 43.53], [-0.67, 7.52, 43.55], [-3.89, 2.5, 41.47], [-2.77, 7.1, 41.45], [-1.79, 2.92, 39.4], [-0.67, 7.52, 39.38], [-0.67, 7.52, 37.33], [-0.17, 5.43, 37.33], [-2.77, 7.1, 35.26], [-0.67, 7.52, 35.26], [-0.67, 7.52, 33.19], [-4.39, 4.59, 33.19], [-2.77, 7.1, 31.12], [-0.67, 7.52, 31.15], [-0.67, 7.52, 29.06], [-2.76, 7.06, 29.08], [-2.79, 7.16, 27.04], [-3.89, 2.5, 27.09]], "relaxed_positions_A": [[-3.63, 6.09, 6.87], [-0.93, 3.93, 6.85], [-5.05, 5.01, 7.91], [-3.43, 7.52, 7.65], [-4.78, 7.23, 8.6], [0.19, 2.81, 8.62], [-6.48, 5.44, 9.29], [1.9, 4.59, 9.31], [1.61, 2.51, 10.12], [-2.29, 5.02, 10.15], [-0.13, 1.36, 11.01], [-4.44, 8.67, 11.0], [0.61, 3.65, 11.6], [-5.18, 6.38, 11.59], [-3.43, 7.52, 12.46], [-5.04, 5.02, 12.46], [-0.84, 4.57, 13.32], [-3.74, 5.46, 13.32], [-4.88, 7.96, 13.92], [0.31, 2.07, 13.92], [-2.29, 5.02, 14.78], [1.61, 2.51, 14.78], [1.47, 3.88, 15.64], [-6.05, 6.15, 15.64], [-3.29, 6.15, 16.24], [-1.28, 3.88, 16.24], [-5.04, 5.02, 17.1], [-3.43, 7.52, 17.1], [-4.74, 7.08, 17.95], [0.16, 2.95, 17.95], [-6.5, 5.46, 18.56], [1.92, 4.57, 18.56], [1.61, 2.51, 19.41], [-2.29, 5.02, 19.41], [-0.14, 1.37, 20.28], [-4.43, 8.66, 20.28], [0.6, 3.68, 20.86], [-5.18, 6.35, 20.86], [-3.42, 7.48, 21.74], [-5.01, 5.0, 21.74], [-0.87, 4.58, 22.58], [-3.71, 5.45, 22.58], [-4.86, 7.84, 23.19], [0.29, 2.19, 23.19], [3.22, 5.02, 23.91], [1.61, 2.51, 24.11], [1.84, 3.89, 24.95], [-6.42, 6.14, 24.95], [-1.34, 1.08, 6.87], [-3.21, 8.94, 6.85], [0.47, 5.01, 7.91], [-1.14, 2.51, 7.65], [-2.49, 2.21, 8.6], [-2.1, 7.83, 8.62], [-0.97, 5.44, 9.29], [-3.61, 4.59, 9.31], [-3.9, 2.51, 10.12], [-0.0, 0.0, 10.15], [-2.42, 6.38, 11.01], [-2.15, 3.65, 11.0], [-4.91, 3.65, 11.6], [0.33, 6.38, 11.59], [-1.14, 2.51, 12.46], [0.47, 5.02, 12.46], [-6.35, 4.57, 13.32], [1.77, 5.46, 13.32], [-2.6, 2.95, 13.92], [-1.98, 7.08, 13.92], [3.22, 5.02, 14.78], [-3.9, 2.51, 14.78], [-4.04, 3.88, 15.64], [-0.54, 6.15, 15.64], [-1.0, 1.14, 16.24], [-3.57, 8.89, 16.24], [0.47, 5.02, 17.1], [-1.14, 2.51, 17.1], [-2.45, 2.07, 17.95], [-2.13, 7.96, 17.95], [-0.98, 5.46, 18.56], [-3.59, 4.57, 18.56], [-0.68, 7.52, 19.41], [3.22, 5.02, 19.41], [-2.42, 6.38, 20.27], [-2.15, 3.65, 20.27], [-4.88, 3.62, 20.92], [0.3, 6.41, 20.92], [-1.16, 2.55, 21.74], [0.44, 5.03, 21.74], [-6.35, 4.57, 22.58], [1.77, 5.46, 22.58], [-2.51, 2.94, 23.33], [-2.06, 7.09, 23.33], [-2.29, 5.01, 24.13], [-0.67, 7.52, 24.14], [-4.11, 3.99, 24.77], [-0.46, 6.04, 24.77], [-1.79, 2.92, 43.5], [0.32, 3.34, 43.52], [0.32, 3.34, 41.44], [-1.79, 2.92, 41.42], [-5.38, 8.78, 39.37], [0.31, 3.34, 39.36], [0.32, 3.34, 37.3], [-6.99, 6.27, 37.3], [-1.79, 2.92, 35.23], [0.32, 3.34, 35.23], [0.32, 3.34, 33.17], [-0.18, 5.43, 33.17], [-1.79, 2.92, 31.1], [0.31, 3.34, 31.1], [0.3, 3.36, 29.01], [-1.81, 2.96, 29.03], [-1.76, 2.86, 27.0], [0.23, 3.34, 27.0], [-6.99, 6.27, 43.5], [-4.88, 6.69, 43.52], [-4.88, 6.69, 41.44], [-6.99, 6.27, 41.42], [-2.78, 7.1, 39.37], [-4.89, 6.68, 39.36], [-4.88, 6.69, 37.3], [-4.39, 4.6, 37.3], [-6.99, 6.27, 35.23], [-4.88, 6.69, 35.23], [-4.88, 6.69, 33.17], [-5.38, 8.78, 33.17], [-6.99, 6.27, 31.09], [-4.88, 6.68, 31.1], [-4.87, 6.66, 29.01], [-6.98, 6.26, 29.03], [-6.95, 6.27, 26.96], [-4.81, 6.69, 27.0], [-4.39, 4.6, 43.5], [-2.28, 5.01, 43.52], [-2.28, 5.01, 41.44], [-4.39, 4.6, 41.42], [-0.18, 5.43, 39.37], [-2.29, 5.01, 39.36], [-2.28, 5.01, 37.3], [-1.79, 2.92, 37.3], [-4.39, 4.6, 35.23], [-2.28, 5.01, 35.23], [-2.28, 5.01, 33.17], [-2.78, 7.1, 33.17], [-4.4, 4.59, 31.09], [-2.28, 5.01, 31.12], [-2.28, 5.01, 29.12], [-4.35, 4.6, 29.0], [-4.46, 4.56, 26.74], [-2.29, 5.01, 26.27], [-0.18, 5.43, 43.5], [1.93, 5.85, 43.52], [-1.3, 0.84, 41.44], [-0.18, 5.43, 41.42], [-6.99, 6.27, 39.37], [1.93, 5.85, 39.36], [1.93, 5.85, 37.3], [-5.38, 8.78, 37.3], [-0.18, 5.43, 35.23], [1.93, 5.85, 35.23], [1.93, 5.85, 33.17], [-1.79, 2.92, 33.17], [-0.17, 5.43, 31.09], [-1.3, 0.84, 31.09], [1.92, 5.84, 29.0], [-0.22, 5.43, 29.0], [-0.11, 5.46, 26.74], [-1.26, 0.86, 26.92], [-5.38, 8.78, 43.5], [-3.27, 9.19, 43.52], [-6.5, 4.18, 41.44], [-5.38, 8.77, 41.42], [-4.39, 4.6, 39.37], [-3.27, 9.19, 39.36], [-3.27, 9.19, 37.3], [-2.78, 7.1, 37.3], [-5.38, 8.78, 35.23], [-3.27, 9.19, 35.23], [-3.27, 9.19, 33.17], [-6.99, 6.27, 33.17], [-5.38, 8.77, 31.09], [-3.27, 9.19, 31.09], [-6.49, 4.19, 29.0], [2.41, 3.77, 29.03], [2.38, 3.75, 26.96], [-3.31, 9.16, 26.92], [-2.78, 7.1, 43.5], [-0.67, 7.52, 43.52], [-3.9, 2.51, 41.44], [-2.78, 7.1, 41.42], [-1.79, 2.92, 39.37], [-0.67, 7.52, 39.36], [-0.67, 7.52, 37.3], [-0.18, 5.43, 37.3], [-2.78, 7.1, 35.23], [-0.67, 7.52, 35.23], [-0.67, 7.52, 33.17], [-4.39, 4.6, 33.17], [-2.78, 7.11, 31.1], [-0.67, 7.52, 31.1], [-0.67, 7.52, 29.02], [-2.76, 7.06, 29.03], [-2.81, 7.17, 27.0], [-3.9, 2.51, 27.03]], "largest_force_eV_per_A": 0.051}, "run_times": ["structure search with the learned potential PET-MAD and D3 (204 atoms): 648 s on 16 vCPUs (AMD EPYC).", "r²SCAN+rVV10 potentials and edges of a bulk crystal in our DFT code, 2 runs (2 to 12 atoms): 6 to 7 s each on 16 vCPUs (AMD EPYC, Intel Xeon).", "HSE06 band edges of a bulk crystal in our DFT code, 2 runs (2 to 12 atoms): 4 to 29 s each on 16 vCPUs (AMD EPYC, Intel Xeon).", "r²SCAN+rVV10 relaxation of a slab in our DFT code, 3 runs (96 to 204 atoms): 131 to 1,370 s each on 16 vCPUs (AMD EPYC).", "r²SCAN+rVV10 single point of a slab in our DFT code, 3 runs (96 to 204 atoms): 51 to 231 s each on 16 vCPUs (AMD EPYC)."]}